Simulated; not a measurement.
{"material": "Im-3 CoSb₃(110) on Fm-3m PbSe(110)", "family": "junctions of semiconductors and insulators", "design": {"substrate": "PbSe", "film": "CoSb3", "fit": 1}, "method": "One abrupt interface between two stoichiometric slabs in vacuum, at 0 K, with the film strained to the substrate. Indices are on the axes of each space group's standard setting. Each crystal was relaxed beforehand in r²SCAN+rVV10 in VASP. The learned potential PET-MAD ranked its faces and endings, and with D3 chose the arrangement, and but for magnetic metals and some other magnets set the film's thinning and inner displacements and each slab's far face, which DFT holds as they are. r²SCAN+rVV10 in our DFT code (PAW, 480 eV, dipole correction) relaxed up to 6 Å on each side of the interface, and the same atoms of each slab alone, for up to three pairs of endings. The values are those of the pair with the highest work of separation less the cost of its two cuts, which is the potential's less what the bare slabs gain in DFT. That pair's bare film is then compared, by its shape, with a table, made once beforehand, of the substrates that this library's calculations relaxed for the same cut of its face. Here the most like of them lies clearly above the lowest in a cell that tiles this one, of those with no more paired anions. So the film is also started from that lowest slab, strained to fit, and relaxed and run in the same way as the search's. It ends 0.38 J/m² lower, so the work of separation, the film's bare levels and the dipole are that film's. The field that carries the film's band edges to the interface in the joined cell is still fitted with the search's own film. Band edges are those of the unstrained bulk crystals in HSE06, plus any spin–orbit shift, lined up by the atoms' potentials in each slab's middle, and followed to the interface along any field there. The spin–orbit shifts of PbSe are HSE06's own, on that build. They're how far the whole zone's edges move, against the mean potential, when the coupling is turned on. The spin–orbit shifts of CoSb₃ are from r²SCAN in VASP.", "check_against_measurements": {"summary": "The valence offsets were compared with published measurements on 103 pairs, whatever face was measured, and the conduction offsets on 40, many of them derived from measured gaps. They were 0.91 and 0.93 eV off (root mean square). Half of the valence offsets were within 0.38 eV, but 19 missed by over 1 eV, and the worst by 3.9 eV. Sorted afterwards, those with a face that is said to be made neutral by a partly filled plane, or with a warning of a field, did no better than predicting no change, and those with a gap of over 6 eV were about 1.2 eV off. The work and the dipole are unchecked. About a fifth of the library was added after this comparison: most of its magnets, ordered alloys and semimetals, every crystal of over 24 atoms, and those with Pr, Nd or a noble gas.", "properties": {"valence offset": {"bar": "missed, with a mean error in a change of 0.92 eV, against a bar of 0.35 and 1.76 for predicting no change", "least_change_taken_as_resolved": "0.95 eV"}, "conduction offset": {"bar": "missed, with a mean error in a change of 0.70 eV, against a bar of 0.35 and 1.42 for predicting no change", "least_change_taken_as_resolved": "0.95 eV"}}}, "known_limit": "Our DFT code often warns that a k-mesh, which is shifted off Γ, lacks the crystal's symmetry. For 107 bulk crystals with that warning, the HSE06 gaps were within 0.1 eV of VASP's. Its effect on the slabs is untested.", "warnings": ["Nothing tests how far the two crystals would react in time, or whether this interface could be grown. Other faces, endings or oxygen contents can give very different values."], "caution": "Some of these results are doubtful; see the notes after them.", "substrate": {"formula": "PbSe", "space_group": "Fm-3m", "lattice_lengths_A": [6.145, 6.145, 6.145], "face": "(110)", "cells_in_the_ending": 1, "outer_planes_before_relaxing": "PbSe, PbSe at 2.2 Å", "on_the_relaxed_bare_face": "each element's outermost atom lies at a depth of 0.0 Å for Se and 0.0 Å for Pb", "hse06_gap_eV": 0.15, "r2scan_rvv10_gap_without_spin_orbit_coupling_eV": 0.57, "spin_orbit_coupling_included": true, "bare_ionisation_energy_eV": 4.63, "bare_electron_affinity_eV": 4.48}, "film": {"formula": "CoSb3", "space_group": "Im-3", "lattice_lengths_A": [9.019, 9.019, 9.019], "face": "(110)", "cells_in_the_ending": 1, "outer_planes_before_relaxing": "Co, Sb₃ at 1.0 Å, Sb₂ at 2.1 Å (the cut goes through a plane of Co₂, and leaves it partly filled, with Co)", "on_the_relaxed_bare_face": "each element's outermost atom lies at a depth of 0.0 Å for Sb and 1.4 Å for Co", "note": "The lattice lengths are the unstrained crystal's, and the bare levels the strained film's.", "hse06_gap_eV": 0.76, "r2scan_rvv10_gap_without_spin_orbit_coupling_eV": 0.49, "spin_orbit_coupling_included": true, "bare_ionisation_energy_eV": 4.61, "bare_electron_affinity_eV": 3.85}, "fit": "1 cell of CoSb₃(110) on 2 of PbSe(110), with [1-11] along [1-1-2], in 53.4 Å² and 108 atoms; the film is strained by −3.6% and −3.6% in the plane and +2.6% along its normal", "values": {"valence_offset_eV": null, "conduction_offset_eV": null, "work_of_separation_J_per_m2": 0.6, "shortest_distance_across_A": 2.44, "interface_dipole_eV": null, "alignment": null}, "standard_errors": {}, "definitions": {"valence_offset_eV": "The film's valence edge less the substrate's.", "conduction_offset_eV": "The film's conduction edge less the substrate's.", "work_of_separation_J_per_m2": "The energy to part the interface into two relaxed slabs, with the film still strained.", "shortest_distance_across_A": "The shortest distance between an atom of the substrate and one of the film.", "interface_dipole_eV": "How far joining raises the film's levels against the substrate's, from where a common vacuum level puts them."}, "search": ["the learned potential PET-MAD, with D3's dispersion, relaxed 32 placings of 2 pairs of endings, and has a work of separation of 0.98 J/m² for this one, against its own bare slabs", "PbSe ends, before relaxing and in one cell of its face, in PbSe, PbSe at 2.2 Å", "CoSb₃ ends, before relaxing and in one cell of its face, in Co, Sb₃ at 1.0 Å, Sb₂ at 2.1 Å (the cut goes through a plane of Co₂, and leaves it partly filled, with Co)"], "other_endings": null, "bonding": "shortest distance across 2.44 Å (Co–Se, the film's atom first); contacts within 1.17 times their covalent radii and 0.7 Å of both atoms' shortest: Co–Se 3.7 per nm² at 2.44–2.46 Å, Sb–Pb 3.7 per nm² at 3.19–3.27 Å", "structure": {"cell_A": [[4.345, 6.145, 0.0], [-4.345, 6.145, 0.0], [0.0, 0.0, 64.0]], "symbols": "Pb Se Pb Se Pb Se Pb Se Pb Se Pb Se Pb Se Pb Se Pb Se Pb Se Pb Se Pb Se Pb Se Pb Se Pb Se Pb Se Pb Se Pb Se Pb Se Pb Se Pb Se Pb Se Co Sb Sb Sb Sb Sb Sb Co Co Sb Sb Sb Sb Sb Sb Co Co Sb Sb Sb Sb Sb Sb Co Co Sb Sb Sb Sb Sb Sb Co Co Sb Sb Sb Sb Sb Sb Co Co Sb Sb Sb Sb Sb Sb Co Co Sb Sb Sb Sb Sb Sb Co Co Sb Sb Sb Sb Sb Sb Co", "substrate_atoms": 44, "positions_from_the_learned_potential_A": [[0.0, 0.2, 7.47], [-0.0, 2.99, 7.43], [2.17, 3.08, 9.37], [-2.17, 6.14, 9.4], [0.0, 0.03, 11.78], [0.0, 3.04, 11.78], [2.17, 3.07, 13.86], [-2.17, 6.14, 13.86], [0.0, 0.0, 16.04], [-0.0, 3.07, 16.04], [2.17, 3.07, 18.21], [-2.17, 6.14, 18.21], [-0.0, 0.0, 20.38], [-0.0, 3.07, 20.38], [2.17, 3.07, 22.55], [-2.17, 6.14, 22.55], [-4.32, 6.16, 24.77], [-0.1, 3.09, 24.75], [-2.06, 9.23, 26.91], [-2.31, 6.12, 27.04], [0.02, 12.21, 29.29], [0.22, 3.15, 28.83], [0.0, 6.34, 7.47], [-0.0, 9.13, 7.43], [-2.18, 3.08, 9.37], [2.17, 6.14, 9.4], [0.0, 6.17, 11.78], [0.0, 9.18, 11.78], [-2.17, 3.07, 13.86], [2.17, 6.14, 13.86], [0.0, 6.14, 16.04], [0.0, 9.22, 16.04], [-2.17, 3.07, 18.21], [2.17, 6.14, 18.21], [-0.0, 6.14, 20.38], [0.0, 9.22, 20.38], [2.17, 9.22, 22.55], [2.17, 6.14, 22.55], [0.04, 6.14, 24.71], [0.11, 9.21, 24.66], [2.18, 9.2, 26.88], [2.24, 6.17, 26.92], [0.02, 6.06, 28.99], [-0.44, 9.33, 29.28], [2.01, 9.22, 56.57], [-1.68, 5.27, 55.85], [1.23, 5.0, 55.76], [-0.27, 9.04, 55.82], [2.7, 8.12, 54.6], [1.16, 2.17, 54.56], [-0.24, 11.02, 53.71], [1.93, 6.03, 53.55], [-2.44, 6.09, 53.58], [-0.23, 7.14, 53.54], [1.12, 4.05, 52.37], [-1.69, 4.03, 52.46], [-0.25, 9.07, 51.44], [-3.13, 7.02, 51.35], [2.64, 7.01, 51.34], [1.92, 2.99, 50.28], [1.92, 9.14, 50.28], [2.64, 5.12, 49.21], [-3.13, 5.12, 49.22], [-0.25, 3.05, 49.14], [-1.65, 8.13, 48.11], [1.15, 8.14, 48.1], [-0.25, 4.96, 47.06], [-2.42, 6.07, 47.01], [1.92, 6.07, 47.0], [-0.25, 1.03, 46.95], [1.15, 10.14, 45.91], [2.7, 3.99, 45.91], [-0.25, 2.94, 44.87], [1.21, 7.02, 44.79], [-1.72, 7.01, 44.79], [1.92, 9.14, 43.73], [1.92, 2.99, 43.73], [-1.71, 5.12, 42.67], [1.22, 5.12, 42.68], [-0.25, 9.19, 42.6], [2.7, 8.13, 41.56], [1.15, 1.99, 41.56], [-0.25, 11.1, 40.52], [1.92, 6.07, 40.46], [-2.42, 6.07, 40.46], [-0.25, 7.18, 40.41], [1.15, 4.0, 39.36], [-1.65, 3.99, 39.37], [-0.25, 9.09, 38.33], [-3.14, 7.02, 38.25], [2.63, 7.01, 38.25], [1.92, 2.99, 37.19], [1.92, 9.14, 37.19], [2.64, 5.12, 36.13], [-3.14, 5.11, 36.12], [-0.25, 3.06, 36.07], [-1.68, 8.14, 34.99], [1.12, 8.13, 35.06], [-0.24, 5.04, 34.02], [-2.45, 6.05, 33.9], [1.93, 6.09, 33.92], [-0.25, 1.08, 33.85], [1.14, 10.02, 32.84], [2.65, 4.0, 32.76], [-0.32, 3.09, 31.86], [1.26, 7.11, 31.73], [-1.78, 6.91, 31.58], [1.85, 3.0, 30.65]], "relaxed_positions_A": [[0.0, 0.2, 7.47], [-0.0, 2.99, 7.43], [2.17, 3.08, 9.37], [-2.17, 6.14, 9.4], [0.0, 0.03, 11.78], [0.0, 3.04, 11.78], [2.17, 3.07, 13.86], [-2.17, 6.14, 13.86], [0.0, 0.0, 16.04], [0.0, 3.07, 16.04], [2.17, 3.07, 18.21], [-2.17, 6.14, 18.21], [0.0, 0.0, 20.38], [0.0, 3.07, 20.38], [2.17, 3.07, 22.55], [-2.17, 6.14, 22.55], [-4.33, 6.15, 24.73], [-0.09, 3.1, 24.73], [-2.06, 9.22, 26.88], [-2.3, 6.14, 26.98], [0.09, 12.23, 29.2], [0.21, 3.1, 28.82], [0.0, 6.34, 7.47], [-0.0, 9.13, 7.43], [-2.18, 3.08, 9.37], [2.17, 6.14, 9.4], [0.0, 6.17, 11.78], [0.0, 9.18, 11.78], [-2.17, 3.07, 13.86], [2.17, 6.14, 13.86], [0.0, 6.14, 16.04], [0.0, 9.22, 16.04], [-2.17, 3.07, 18.21], [2.17, 6.14, 18.21], [0.0, 6.14, 20.38], [0.0, 9.22, 20.38], [2.17, 9.22, 22.55], [2.17, 6.14, 22.55], [0.05, 6.13, 24.69], [0.09, 9.22, 24.66], [2.17, 9.19, 26.88], [2.22, 6.17, 26.92], [0.01, 6.1, 28.95], [-0.4, 9.29, 29.27], [2.01, 9.21, 56.54], [-1.68, 5.26, 55.83], [1.23, 4.99, 55.73], [-0.26, 9.03, 55.8], [2.7, 8.1, 54.57], [1.17, 2.16, 54.53], [-0.24, 11.01, 53.69], [1.93, 6.02, 53.53], [-2.44, 6.08, 53.56], [-0.23, 7.13, 53.51], [1.13, 4.03, 52.35], [-1.68, 4.01, 52.43], [-0.25, 9.06, 51.41], [-3.13, 7.01, 51.33], [2.64, 7.0, 51.32], [1.92, 2.98, 50.25], [1.92, 9.13, 50.25], [2.64, 5.1, 49.19], [-3.12, 5.11, 49.19], [-0.25, 3.03, 49.11], [-1.65, 8.12, 48.08], [1.15, 8.13, 48.08], [-0.25, 4.95, 47.04], [-2.42, 6.05, 46.98], [1.92, 6.05, 46.98], [-0.25, 1.02, 46.92], [1.15, 10.13, 45.88], [2.7, 3.98, 45.88], [-0.25, 2.93, 44.84], [1.21, 7.0, 44.77], [-1.72, 7.0, 44.77], [1.92, 9.13, 43.71], [1.92, 2.98, 43.71], [-1.71, 5.1, 42.65], [1.22, 5.11, 42.65], [-0.25, 9.18, 42.57], [2.7, 8.12, 41.54], [1.15, 1.98, 41.54], [-0.25, 11.09, 40.49], [1.92, 6.05, 40.44], [-2.42, 6.05, 40.44], [-0.25, 7.16, 40.38], [1.15, 3.98, 39.34], [-1.65, 3.98, 39.34], [-0.25, 9.08, 38.3], [-3.14, 7.0, 38.23], [2.63, 7.0, 38.23], [1.92, 2.98, 37.17], [1.92, 9.13, 37.17], [2.64, 5.11, 36.11], [-3.14, 5.11, 36.09], [-0.25, 3.04, 36.04], [-1.67, 8.12, 34.96], [1.13, 8.11, 35.05], [-0.24, 5.03, 34.01], [-2.45, 6.04, 33.86], [1.93, 6.09, 33.9], [-0.25, 1.06, 33.79], [1.14, 9.99, 32.82], [2.64, 4.0, 32.72], [-0.29, 3.16, 31.83], [1.25, 7.11, 31.7], [-1.83, 6.9, 31.53], [1.87, 2.98, 30.6]], "largest_force_eV_per_A": 0.025}, "notes_on_the_results": {"warnings": ["Spin–orbit coupling may close or invert PbSe's gap, so its edges may be out by a few tenths of an eV.", "Alone, the slab of CoSb₃ has states deep in its gap, as a face that isn't fully reconstructed does. Its bare levels, the dipole and the work may therefore be far from a real surface's, and so may the line-up where the crystals hardly bond.", "Alone, the slab of CoSb₃ has rearranged, moving an atom of Co by 2.3 Å. Its bare levels are that slab's, and the work is measured against it.", "The joined cell is the search's own, and wasn't started again from the lower bare film, so it may not be the lowest. A lower one would have a higher work, and could have another line-up and dipole.", "The comparison with measurements had each search's own bare slabs and joined cell, so it doesn't test a work that is found this way.", "The comparison with measurements had no search of the whole zone, and took every spin–orbit shift from r²SCAN, so it doesn't test how the edges of PbSe and CoSb₃ are found here."], "why_null": "Values of valence_offset_eV, conduction_offset_eV, interface_dipole_eV, alignment and other_endings that aren't known to be sound are left out."}, "run_times": ["structure search with the learned potential PET-MAD and D3 (108 atoms): 130 s on 16 vCPUs (AMD EPYC).", "r²SCAN+rVV10 potentials and edges of a bulk crystal in our DFT code, 2 runs (2 to 16 atoms): 4 to 6 s each on 16 vCPUs (AMD EPYC).", "HSE06 band edges of a bulk crystal in our DFT code, 2 runs (2 to 16 atoms): 6 to 13 s each on 16 vCPUs (AMD EPYC).", "r²SCAN+rVV10 relaxation of a slab in our DFT code, 5 runs (44 to 108 atoms): 54 to 653 s each on 16 vCPUs (Intel Xeon).", "r²SCAN+rVV10 single point of a slab in our DFT code, 5 runs (44 to 108 atoms): 66 to 657 s each on 16 vCPUs (Intel Xeon).", "r²SCAN+rVV10 relaxation of the film that starts from the table's slab in our DFT code (64 atoms): 164 s on 16 vCPUs (Intel Xeon).", "r²SCAN+rVV10 single point of the film that starts from the table's slab in our DFT code (64 atoms): 168 s on 16 vCPUs (Intel Xeon).", "HSE06 band edges of PbSe, at listed points and over the zone, in our DFT code (2 atoms): 9 s on 16 vCPUs (Intel Xeon).", "HSE06 band edges of PbSe over the zone, without and with spin–orbit coupling, each started from r²SCAN, in our DFT code (2 atoms): 41 s on 16 vCPUs (Intel Xeon).", "HSE06 band edges of CoSb₃, at listed points and over the zone, in our DFT code (16 atoms): 22 s on 16 vCPUs (Intel Xeon)."]}